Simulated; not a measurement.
{"series": "Pairs of B on a site of Al with a defect on a site of Al in wurtzite AlN, at the charge -2", "what_changes": "the partner", "about": "These values are gathered from the members' own records, and the series may have further members that aren't given here. A pair of members is compared in the methods that have both. The methods disagree on it if two put it in opposite orders, each by more than any stated margin, and it's otherwise too close to tell if one is within that margin. Signs are counted likewise. A percentage is null where the mean size is within the margin. Agreement between methods doesn't show that they're right.", "quantities": [{"quantity": "the relaxation volume with the Fermi level tied to the valence band's edge, in Å³", "methods_and_checks": ["Plane-wave PAW DFT, from supercells' stresses, with each method on its own lattice. Against measurements, and as a share of their mean size, HSE06 missed the volumes of 12 dopants in Si, Ge, GaAs and diamond by 20% on average, the pressure shifts of 16 levels in Si, Ge, GaAs and InP by 19%, and the traceless dipoles of 6 defects in Si and diamond by 26%, with every clear sign right. Most of those levels' shifts are largely the band's own. No other host was checked, and so no oxide or nitride."], "members": [{"member": "Li on a site of Al", "HSE06": -6.2, "DD-r²SCAN": -5.9, "r²SCAN": -6.1}, {"member": "a vacancy of Al", "HSE06": -4.5, "DD-r²SCAN": -4.4, "r²SCAN": -4.9}], "agreement": {"margin": 0.7, "all methods": {"on_each_member's_sign": {"agree": 2, "disagree": 0}, "on_each_pair's_order": {"agree": 1, "disagree": 0}}, "DD-r²SCAN against HSE06": {"on_each_member's_sign": {"agree": 2, "disagree": 0}, "on_each_pair's_order": {"agree": 1, "disagree": 0}, "mean_difference": 0.2, "mean_absolute_difference_as_percent_of_the_mean_size": 3.7, "mean_absolute_difference_in_changes_between_members_as_percent_of_their_mean_size": 11.8}, "r²SCAN against HSE06": {"on_each_member's_sign": {"agree": 2, "disagree": 0}, "on_each_pair's_order": {"agree": 1, "disagree": 0}, "mean_difference": -0.15, "mean_absolute_difference_as_percent_of_the_mean_size": 4.7, "mean_absolute_difference_in_changes_between_members_as_percent_of_their_mean_size": 29.4}}}]}